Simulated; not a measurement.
{"material": "a (111) superlattice of perovskite SrZrO₃ and BaZrO₃, with 2 and 2 planes of cations in turn, stress-free", "wanted": "its energy against competing phases", "series": ["a (111) superlattice of perovskite SrZrO₃ and BaZrO₃, stress-free: the number of planes of each changes"], "method": "Plane-wave PAW DFT in VASP 6.6.1 (a patched build, r10), at 0 K and without spin, in a neutral periodic cell, Sr₄Ba₄Zr₈O₂₄. It has a cutoff of 600 eV, mostly the GW potentials, a correction for Pulay stress, and 8 k-points, moved a quarter of a step off Γ. The learned potential PET-MAD searched for distortions from 34 shaken starts, and PBEsol relaxed its lowest 3 minima and went on from the lowest. Each functional relaxed the atoms and the lattice itself, and went on downhill wherever a vibration at Γ was unstable, alone or with a strain, whose stiffness was taken from the learned potential. So only distortions with this cell's period were tried. Each other phase has its own search and relaxations, in a cell and on a k-mesh of its own. HSE06's energies are for the r²SCAN+rVV10 structures, as PBEsol's on a fine k-mesh plus the hybrid's change from it on a coarse one.", "definitions": "A formula unit is that of the undoped host, SrZrO₃, with its share of any added or missing atoms. Energies have no zero-point or thermal part, and no surfaces. A cell's framework is the bonds of the cations on Zr's sites, up to 1.3 times each one's mean length. The cell counts as its phase while it keeps most of the ideal framework's bonds, gains few others, and keeps roughly its shape, so it may be tilted, distorted, or rebuilt around a dopant. Coordinations are Hoppe's effective ones. Other compounds of these elements, which weren't tried, may lie lower.", "known_errors": ["These energies have no check against measurements for such oxides.", "No superlattice has a check against measurements.", "In four cases, finer k-meshes moved these energies by up to 1.5 meV per formula unit (6% of that difference), and HSE06's by up to 4 meV (1% of that one).", "The learned potential slightly favours polar forms. Of the first 135 cells that were searched again from another seed, two ended lower, by 1 and 4 meV per formula unit. "], "a_formula_unit_could_split_into": {"perovskite SrZrO₃": 0.5, "perovskite BaZrO₃": 0.5}, "its energy over the compounds into which it could split, in meV per formula unit": {"r²SCAN+rVV10": 56.0, "PBEsol": 47.3, "LDA": 51.5, "HSE06": 54.5, "methods_agree_on_the_sign": "yes"}, "each_phase_in_r²SCAN+rVV10": {"perovskite": {"space_group": "P-1", "a_b_c_A": [4.157, 4.156, 4.135], "volume_per_formula_unit_A3": 71.44, "mean_bond_A_and_coordination": {"Sr": [2.763, 8.8], "Ba": [2.902, 10.8], "Zr": [2.097, 6.0]}, "framework's_bonds": {"ideal": 48, "lost": 0, "new": 0}, "largest_shift_from_an_ideal_site_A": 0.43, "HSE06_gap_eV": 5.01}, "perovskite SrZrO₃": {"space_group": "Pnma", "a_b_c_A": [4.103, 4.103, 4.095], "volume_per_formula_unit_A3": 68.93, "mean_bond_A_and_coordination": {"Sr": [2.671, 7.8], "Zr": [2.097, 6.0]}, "framework's_bonds": {"ideal": 24, "lost": 0, "new": 0}, "largest_shift_from_an_ideal_site_A": 0.45, "HSE06_gap_eV": 5.35}, "perovskite BaZrO₃": {"space_group": "I4/mcm", "a_b_c_A": [4.192, 4.197, 4.192], "volume_per_formula_unit_A3": 73.77, "mean_bond_A_and_coordination": {"Ba": [2.96, 11.9], "Zr": [2.098, 6.0]}, "framework's_bonds": {"ideal": 24, "lost": 0, "new": 0}, "largest_shift_from_an_ideal_site_A": 0.1, "HSE06_gap_eV": 4.75}}, "run_times": ["a search with the learned potential PET-MAD, 3 runs (20 to 40 atoms): 70 to 252 s each on 16 vCPUs (AMD EPYC, Intel Xeon).", "PBEsol relaxation in VASP, 4 runs (40 atoms): 366 to 732 s each on 32 vCPUs (AMD EPYC).", "PBEsol forces on displaced atoms in VASP, 4 runs (40 atoms): 1,317 to 2,560 s each on 32 vCPUs (AMD EPYC, Intel Xeon).", "r²SCAN+rVV10 relaxation in VASP, 2 runs (40 atoms): 1,093 to 1,716 s each on 32 vCPUs (AMD EPYC).", "PBEsol permittivity and Born charges by perturbation theory in VASP, 2 runs (40 atoms): 1,126 to 2,021 s each on 32 vCPUs (AMD EPYC).", "r²SCAN+rVV10 forces on displaced atoms in VASP, 4 runs (40 atoms): 1,020 to 1,344 s each on 32 vCPUs (AMD EPYC).", "r²SCAN+rVV10 relaxation under constant forces in VASP, 2 runs (40 atoms): 1,013 to 1,751 s each on 32 vCPUs (AMD EPYC).", "r²SCAN+rVV10 levels on a fine mesh in VASP (40 atoms): 695 s on 32 vCPUs (Intel Xeon).", "PBEsol relaxation under constant forces in VASP (40 atoms): 774 s on 32 vCPUs (AMD EPYC).", "PBEsol levels on a fine mesh in VASP, 2 runs (40 atoms): 497 to 567 s each on 32 vCPUs (AMD EPYC, Intel Xeon).", "LDA relaxation in VASP, 2 runs (40 atoms): 690 to 1,136 s each on 32 vCPUs (AMD EPYC).", "LDA forces on displaced atoms in VASP, 5 runs (40 atoms): 439 to 1,499 s each on 32 vCPUs (AMD EPYC, Intel Xeon).", "LDA permittivity and Born charges by perturbation theory in VASP (40 atoms): 2,531 s on 32 vCPUs (AMD EPYC).", "LDA relaxation under constant forces in VASP (40 atoms): 527 s on 32 vCPUs (AMD EPYC).", "LDA levels on a fine mesh in VASP (40 atoms): 553 s on 32 vCPUs (AMD EPYC).", "HSE06 single point in VASP, 3 runs (20 to 40 atoms): 317 to 880 s each on 32 vCPUs (AMD EPYC).", "dielectric-dependent hybrid single point in VASP (40 atoms): 964 s on 32 vCPUs (AMD EPYC).", "PBEsol relaxation in VASP, 6 runs (20 atoms): 110 to 1,376 s each on 16 vCPUs (AMD EPYC, Intel Xeon).", "PBEsol forces on displaced atoms in VASP, 3 runs (20 atoms): 511 to 1,087 s each on 16 vCPUs (AMD EPYC, Intel Xeon).", "r²SCAN+rVV10 relaxation in VASP, 3 runs (20 atoms): 866 to 1,271 s each on 16 vCPUs (AMD EPYC, Intel Xeon).", "PBEsol permittivity and Born charges by perturbation theory in VASP, 2 runs (20 atoms): 721 to 784 s each on 16 vCPUs (AMD EPYC).", "r²SCAN+rVV10 forces on displaced atoms in VASP, 4 runs (20 atoms): 717 to 1,099 s each on 16 vCPUs (AMD EPYC, Intel Xeon).", "LDA relaxation in VASP, 2 runs (20 atoms): 265 to 296 s each on 16 vCPUs (AMD EPYC).", "LDA forces on displaced atoms in VASP, 3 runs (20 atoms): 176 to 689 s each on 16 vCPUs (AMD EPYC).", "PBEsol levels on a fine mesh in VASP, 2 runs (20 atoms): 147 to 223 s each on 16 vCPUs (AMD EPYC, Intel Xeon)."]}